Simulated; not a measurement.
{"film": "amorphous In–Ga–Zn oxide (In:Ga:Zn = 2:3:1)", "defect": "one H in an oxygen vacancy", "series": "Single H atoms in oxygen vacancies in amorphous In–Ga–Zn oxide (In:Ga:Zn = 2:3:1), from site to site", "method": "Plane-wave PAW DFT in our DFT code, at the one k-point (¼, ¼, ¼) and at the film's own fixed lattice. r²SCAN found the structures, with the middle of a smooth cutoff at 330 eV in the searches and then at 540 eV. HSE06, DD-PBE0 and HISS are single points at those structures, at 510 eV. DD-PBE0 has 1/ε∞ = 0.282 of exact exchange, by the film's calculated ε∞, and HISS is a double range-separated hybrid. An even number of electrons was relaxed without spin, and then tested for a lower magnetic state in r²SCAN, but in the hybrids only at saddles with a narrow gap. \"HSE06, relaxed\" is no single point, but has each structure converged again in HSE06. At each charge DFT relaxed starting structures about the site, and for a full shell that stayed there a learned potential proposed more. The lowest form at the site was taken, which needn't be the lowest in the cell. Where hops were searched, it then settled, step by step, into any lower minimum that it reaches with its electrons kept, either over less than 0.2 eV or, if that minimum is no hop away, by a way no higher than its lowest hop. Values are for the settled form unless they say otherwise. Only forms with the H on metal were searched, and a hydroxyl beside trapped electrons may lie lower. Further electrons count as the defect's if a metal within 4.2 Å of the H has a good share of them, so their trap may be a new bond beside it. Some starts at −1 moved metals or an O by 1 to 3 Å to make room for one, and how fast such a form arises is unknown. The learned potential followed up only the first round of those starts, and only where that gave a new or lower form. A hop moves an O or H by over 1.5 Å to another site, or changes what an H is bonded to. It keeps any trapped electrons at every minimum and saddle on its way, and in r²SCAN has a barrier back of at least 0.15 eV. Its barrier is r²SCAN's highest saddle over the start, with no zero-point energy or correction for images. Where it has several, those within 0.1 eV of that one were tested too, and some lower ones, as where its prefactor is large. Its rate adds the waiting time over any of them that lengthens the wait by a quarter or more in some method. An untested one may still be the slowest. A rate is along that one way, and counts no time in any minimum but the start. A hop's end may fall further. A single hop may be undone, so these aren't the activation energies of diffusion. Climbing-image nudged elastic bands (NEBs) ran towards the likeliest neighbouring minima. A saddle was sought at each hump, and any that converged was relaxed down both sides, until saddles, or NEBs with no hump, joined the two ends, or a few rounds had run. The lowest hops found are given, with each sort of end in turn. Rates are from harmonic transition-state theory with quantum modes and no thermal expansion, times Skodje and Truhlar's tunnelling factor for a parabolic barrier. A prefactor is one saddle's rate divided by exp(−barrier/kT), so it includes the zero-point energy, which the barrier leaves out. Every method's rate has r²SCAN's prefactor, in which any other mode within 15 cm⁻¹ of zero counts as 15. The modes are the whole cell's, at the lower cutoff. Structures and charges are r²SCAN's. In, Ga and Zn count as bonded to O within 2.65, 2.35 and 2.5 Å, and to H within 2.45, 2.2 and 2.25. A bond to O is broken or made if it passes that by 0.15 Å on both sides. Coordinates are in Å from the O, the vacant site, the H or the middle of two H.", "film's_making": "The film is modelled by 8 cubic, periodic and stoichiometric cells of 174 atoms, with no surface and no hydrogen of their own. A learned potential cooled each from a melt, at 10 K/ps from 1,900 to 700 K, at no pressure. r²SCAN relaxed the cells to zero pressure, though a cube keeps a shear stress of about 1 GPa, and aged them: it put a vacancy (neutral, and +2) or a proton at each O, or a hydride beside each metal atom, relaxed, undid that and relaxed again, and kept any form that was over 0.04 eV lower with no O–O or metal–metal bond. A wider search can still find lower ones. A sputtered or ALD film isn't made so, and its structure may differ.", "known_errors": "At 34 sites r²SCAN's search was repeated with twice the effort and another seed. Of their 50 lowest barriers, 37 stayed within 0.05 eV. The rest moved by a median of 24%, and three several-fold, mostly as the defect began in another form. At the full cutoff and with opposite finite differences, 12 hops' r²SCAN prefactors moved by 0.08 of a decade (root mean square; 20%), but the harmonic approximation itself wasn't tested. Converged again in cells eight times as large, in r²SCAN at the lower cutoff, 61 barriers moved by 0.10 eV (root mean square; 12% of their mean), and most where the defect rearranges the film widely. Nine more had saddles whose filled level lay over r²SCAN's conduction edge or within 0.3 eV of it, and at least four of those ionised. Even with their electrons kept at the defect, the nine fell by 25% on average (17% in HSE06 at those structures), and two by over 75%. At the same structures, 31 r²SCAN barriers differed in VASP by 0.05 eV (root mean square; 6%). Against the RPA at the same structures, 36 barriers of defects with H were on average 12% lower in r²SCAN, and 7 to 8% in HSE06 and DD-PBE0, while HISS's scattered by 12%. For 24 of bare vacancies, the root mean square difference was 5% in HSE06 and DD-PBE0, 10% in r²SCAN and 14% in HISS.", "lab_check": "We found no measured barrier or rate that is known to be this defect's, so these values are unchecked. Models of films' anneals and transistors' drift that were built on like calculations have missed their tests against measurements.", "cell": {"atoms": "In24 Ga36 Zn12 O102", "side_Å": 12.95, "film's_density_g/cm³": 5.81}, "site": "cell 5, site 133 (In2GaZn), an O that was chosen at random, apart from its cell's others", "charges": [{"charge": "+1", "start": {"vacant_O_site_in_the_perfect_film": {"its_metals_(and_how_many_O_each_has)": "Ga at 1.89 Å (4 O), Zn at 2.11 Å (5 O), In at 2.19 Å (6 O), In at 2.43 Å (5 O)", "Bader_charge_e": -1.29, "electron's_potential_energy_over_the_mean_at_O_eV": 0.68}, "hydrogen_is": "H on metal", "hydrogen": [{"nearest_O_Å": 2.61, "its_metals": "Ga at 1.61 Å (3 O), In at 2.42 Å (5 O)", "Bader_charge_e": -0.44}]}, "search": "36 relaxations at neighbouring places, 20 NEBs and 21 saddles", "ionising": "It can give electrons to the conduction band, as it becomes a hydroxyl. In r²SCAN the lowest such way found has its top 1.39 eV over the start. That is only an upper bound, and has no rate, since the band lies well over its true edge at this k-point.", "hops": [{"hop": "H moves among the metals", "saddles_on_the_way": 2, "H_moves_Å": [4.01], "film's_change": {"furthest_move": "O by 1.32 Å", "move_over_0.5_Å": "1 O and 2 Ga", "bonds_broken": "2 Ga–O and 1 Zn–O", "bonds_made": "1 Ga–O and 1 Zn–O"}, "saddle": {"its_unstable_mode_moves_most": "H", "hydrogen": [{"nearest_O_Å": 2.218, "its_metals": "In at 1.69 Å (4 O), Ga at 2.20 Å (5 O)", "Bader_charge_e": -0.33}], "atoms_within_3.5_Å_of_the_moving_H_xyz": "H 0.00 0.00 0.00; In 1.42 -0.07 -0.91; Ga -2.08 -0.35 0.61; O -0.79 -1.25 1.65; O -2.05 -0.04 -1.20; O 1.57 2.07 0.19; O -1.97 1.44 1.27; O 0.50 -1.06 -2.56; Ga 0.12 -0.40 2.97; In -1.33 -1.89 -2.05; O -2.10 -2.40 -0.05; O 2.80 -1.53 -0.35; Ga -0.43 -3.07 0.91; O 2.68 0.23 1.91; O 0.39 1.46 2.94; Zn 0.35 3.31 -0.57; Zn 2.50 -1.79 1.64", "imaginary_wavenumber_cm⁻¹": 129}, "end": {"hydrogen_is": "H on metal", "hydrogen": [{"nearest_O_Å": 2.313, "its_metals": "Ga at 1.87 Å (5 O), In at 1.88 Å (4 O)", "Bader_charge_e": -0.48}]}, "end_over_the_start_eV": {"r²SCAN": 0.9, "HSE06": 0.81, "DD-PBE0": 0.8, "HISS": 0.77, "HSE06, relaxed": 0.81}, "barrier_eV": {"r²SCAN": 1.12, "HSE06": 0.96, "DD-PBE0": 0.93, "HISS": 0.8, "HSE06, relaxed": 0.97}, "barrier's_range_across_methods": {"eV": 0.31, "percent_of_their_mean": 33}, "zero-point_change_eV": 0.05, "rates": {"100 °C": {"prefactor_THz": 2.4, "log10_of_the_rate_per_second": {"r²SCAN": -2.7, "HSE06": -0.6, "DD-PBE0": -0.2, "HISS": 1.5, "HSE06, relaxed": -0.7}, "range_in_decades": 4.2, "H's_rate_over_D's": 1.1}, "250 °C": {"prefactor_THz": 3.4, "log10_of_the_rate_per_second": {"r²SCAN": 1.8, "HSE06": 3.3, "DD-PBE0": 3.6, "HISS": 4.8, "HSE06, relaxed": 3.2}, "range_in_decades": 3.0, "H's_rate_over_D's": 1.1}, "400 °C": {"prefactor_THz": 4.1, "log10_of_the_rate_per_second": {"r²SCAN": 4.3, "HSE06": 5.4, "DD-PBE0": 5.6, "HISS": 6.6, "HSE06, relaxed": 5.3}, "range_in_decades": 2.3, "H's_rate_over_D's": 1.1}}, "notes": ["In HISS there is little or no barrier back, so the end wouldn't last."]}, {"hop": "H moves among the metals", "saddles_on_the_way": 1, "H_moves_Å": [3.13], "film's_change": {"furthest_move": "Ga by 0.96 Å", "move_over_0.5_Å": "1 Ga", "bonds_made": "1 Ga–O"}, "saddle": {"its_unstable_mode_moves_most": "H", "hydrogen": [{"nearest_O_Å": 2.367, "its_metals": "Ga at 1.68 Å (4 O)", "Bader_charge_e": -0.47}], "atoms_within_3.5_Å_of_the_moving_H_xyz": "H 0.00 0.00 0.00; Ga 0.38 1.59 -0.39; Ga 1.99 -0.62 1.04; O 2.17 0.93 0.09; O -1.54 1.96 -0.07; O 1.85 -2.24 0.12; O 0.64 1.62 -2.34; O -2.76 -1.11 0.42; In -2.82 0.52 -0.92; O -2.01 -0.66 -2.40; In -0.28 -0.06 -3.32; Zn 2.25 -1.86 -1.68; O -0.32 2.25 2.51; O 1.68 -1.29 2.69; O 0.61 -1.98 -2.78; O 0.90 3.37 0.13", "imaginary_wavenumber_cm⁻¹": 145}, "end": {"hydrogen_is": "H on metal", "hydrogen": [{"nearest_O_Å": 2.378, "its_metals": "Ga at 1.83 Å (4 O), In at 2.03 Å (6 O), In at 2.28 Å (5 O)", "Bader_charge_e": -0.5}]}, "end_over_the_start_eV": {"r²SCAN": 1.2, "HSE06": 1.28, "DD-PBE0": 1.31, "HISS": 1.45, "HSE06, relaxed": 1.28}, "barrier_eV": {"r²SCAN": 1.41, "HSE06": 1.5, "DD-PBE0": 1.54, "HISS": 1.7, "HSE06, relaxed": 1.51}, "barrier's_range_across_methods": {"eV": 0.29, "percent_of_their_mean": 19}, "zero-point_change_eV": -0.05, "rates": {"100 °C": {"prefactor_THz": 61.0, "log10_of_the_rate_per_second": {"r²SCAN": -5.3, "HSE06": -6.5, "DD-PBE0": -7.0, "HISS": -9.2, "HSE06, relaxed": -6.6}, "range_in_decades": 3.9, "H's_rate_over_D's": 1.2}, "250 °C": {"prefactor_THz": 48.0, "log10_of_the_rate_per_second": {"r²SCAN": 0.1, "HSE06": -0.8, "DD-PBE0": -1.2, "HISS": -2.7, "HSE06, relaxed": -0.9}, "range_in_decades": 2.8, "H's_rate_over_D's": 1.2}, "400 °C": {"prefactor_THz": 43.0, "log10_of_the_rate_per_second": {"r²SCAN": 3.1, "HSE06": 2.4, "DD-PBE0": 2.1, "HISS": 0.9, "HSE06, relaxed": 2.3}, "range_in_decades": 2.2, "H's_rate_over_D's": 1.1}}}, {"hop": "from H on metal to a hydroxyl", "saddles_on_the_way": 2, "H_moves_Å": [2.74], "film's_change": {"furthest_move": "O by 1.71 Å", "move_over_0.5_Å": "4 O, 1 Ga, 1 In and 1 Zn", "bonds_broken": "1 In–O, 2 Ga–O and 3 Zn–O", "bonds_made": "1 Ga–O and 1 Zn–O"}, "saddle": {"its_unstable_mode_moves_most": "H", "hydrogen": [{"nearest_O_Å": 1.291, "next_O_Å": 2.48, "between_those_O_Å": 3.31, "nearest_O's_metals": "Zn at 1.93 Å (4 O), Ga at 2.04 Å (5 O), In at 2.18 Å (5 O)", "Bader_charge_e": 0.09}], "atoms_within_3.5_Å_of_the_moving_H_xyz": "H 0.00 0.00 0.00; O -0.42 0.09 1.22; Ga 0.77 -0.33 -1.68; In -0.89 -1.85 0.33; Zn -1.43 1.60 0.59; O 2.34 -0.69 -0.45; Ga 2.58 0.72 0.73; O 1.95 1.96 -0.46; O -0.79 2.82 -0.72; Ga 0.46 0.18 3.06; O 1.87 1.27 2.42; O 0.74 -3.17 0.75; O 0.72 0.81 -3.19", "imaginary_wavenumber_cm⁻¹": 1385}, "end": {"hydrogen_is": "a hydroxyl", "hydrogen": [{"nearest_O_Å": 0.974, "next_O_Å": 2.07, "between_those_O_Å": 3.03, "nearest_O's_metals": "Zn at 1.94 Å (4 O), Ga at 2.00 Å (5 O), In at 2.50 Å (4 O)", "Bader_charge_e": 0.56}], "trapped_electrons": {"of_the_highest_filled_level": "In with 4 O has 20% (and gains 0.62 e), Ga with 3 O has 18% (and gains 0.54 e)", "closest_of_those_metals": "In–Ga at 2.60 Å, against 2.91 in the perfect film"}}, "end_over_the_start_eV": {"r²SCAN": 0.84, "HSE06": 0.69, "DD-PBE0": 0.69, "HISS": 0.68, "HSE06, relaxed": 0.68}, "barrier_eV": {"r²SCAN": 1.76, "HSE06": 1.75, "DD-PBE0": 1.79, "HISS": 1.87, "HSE06, relaxed": 1.75}, "barrier's_range_across_methods": {"eV": 0.12, "percent_of_their_mean": 7}, "zero-point_change_eV": -0.05, "rates": {"100 °C": {"prefactor_THz": 260.0, "log10_of_the_rate_per_second": {"r²SCAN": -9.3, "HSE06": -9.3, "DD-PBE0": -9.7, "HISS": -10.9, "HSE06, relaxed": -9.3}, "range_in_decades": 1.6, "H's_rate_over_D's": 5.1}, "250 °C": {"prefactor_THz": 73.0, "log10_of_the_rate_per_second": {"r²SCAN": -3.1, "HSE06": -3.0, "DD-PBE0": -3.4, "HISS": -4.2, "HSE06, relaxed": -3.0}, "range_in_decades": 1.2, "H's_rate_over_D's": 2.4}, "400 °C": {"prefactor_THz": 48.0, "log10_of_the_rate_per_second": {"r²SCAN": 0.5, "HSE06": 0.6, "DD-PBE0": 0.3, "HISS": -0.3, "HSE06, relaxed": 0.5}, "range_in_decades": 0.9, "H's_rate_over_D's": 1.9}}}]}], "note_on_the_runs": "A run of rough relaxations has up to four, with the time of all and the steps of the longest.", "run_times": ["rough r²SCAN relaxations of a search, in our DFT code, 9 runs (174 atoms): 634 to 1,565 s each on 4 vCPUs (AMD EPYC, Intel Xeon).", "rough r²SCAN bands, with their saddles and descents, in our DFT code, 20 runs (174 atoms): 301 to 4,121 s each on 4 vCPUs (AMD EPYC, Intel Xeon).", "r²SCAN saddle search and single point, in our DFT code, 4 runs (174 atoms): 313 to 1,289 s each on 8 vCPUs (AMD EPYC, Intel Xeon).", "single points in HSE06, DD-PBE0, HISS, with the search for lower states, in our DFT code, 6 runs (174 atoms): 42 to 67 s each on one H100.", "HSE06 saddle search and single point, in our DFT code, 3 runs (174 atoms): 31 to 38 s each on one H100.", "r²SCAN relaxation and single point, in our DFT code, 3 runs (174 atoms): 313 to 736 s each on 8 vCPUs (AMD EPYC, Intel Xeon).", "HSE06 relaxation and single point, in our DFT code, 3 runs (174 atoms): 24 to 31 s each on one H100.", "the whole cell's rough r²SCAN force constants, by finite differences, in our DFT code, 4 runs (174 atoms): 194 to 246 s each on one H100."]}